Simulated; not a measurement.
{"formula": "Fr2Hg3Po2", "space_group": "C2/m", "property": "Bader charges", "method": {"name": "r²SCAN+rVV10, with Bader's analysis of the density", "program": "our DFT code", "known_error": "In our tests on over 100 crystals, our DFT code's and VASP's mean charges of an element differed by 0.01 e in the median, and by about 0.3 e at most, in perchlorates, where our DFT code's match a calculation with all the electrons."}, "notes": ["A Bader charge is not an oxidation state: in a salt it's usually smaller, and in an alloy it also counts how the atoms share the space.", "Our own script averages the atoms' charges, and gives any maximum of the density on a bond between two like atoms of a non-metal or metalloid to those atoms.", "Electrons between the atoms, as in an electride, count as an atom's unless the density has a maximum there.", "The values leave out spin–orbit coupling.", "The remaining notes are on the crystal's structure and ground state.", "Nearly all the compounds of Fr and Po from which the hull is built are copies of like elements' compounds, so a missing competing phase is likelier than usual.", "The ground state's two gaps alone don't show whether spin–orbit coupling has inverted the bands."], "caution": "The crystal's structure or ground state is in some doubt; see the notes after the results.", "values": {"mean_charges_e": {"Fr": 0.75, "Hg": -0.09, "Po": -0.61}, "mean_basin_volumes_Å3": {"Fr": 42.7, "Hg": 33.7, "Po": 52.0}}, "structure": {"cell": {"a": 14.494, "b": 4.972, "c": 8.059, "beta": 89.51}, "sites": [["Fr", "4i", 0.3618, 0, 0.2584], ["Hg", "2a", 0, 0, 0], ["Hg", "4i", 0.0697, 0, 0.3819], ["Po", "4i", 0.3474, 0, 0.759]], "relaxed_in": "r²SCAN+rVV10", "starting_structure": "a guess, made by putting other elements into another crystal's structure, with its cell estimated from like compounds, by learned potentials and a fit to DFT's volumes"}, "ground_state": {"method": "r²SCAN+rVV10", "program": "our DFT code", "energy_above_hull_meV_per_atom": 46, "magnetic_order": "none"}, "notes_on_the_results": {"notes": ["The remaining notes are on the crystal's structure and ground state.", "The ground state's bands, in r²SCAN+rVV10, touch or overlap only slightly, and that functional can close a real gap."]}, "run_times": {"this_property": ["Our DFT code, r²SCAN+rVV10 single point with Bader charges (7 atoms, 324 k-points): 38 s on 16 vCPUs (Intel Xeon)."]}}